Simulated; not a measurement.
{"material": "Pm-3m Ni₃Ge(110) on P4/nmm PbBrF(001)", "family": "metals on semiconductors and insulators", "design": {"substrate": "PbBrF", "film": "Ni3Ge", "fit": 1}, "method": "One abrupt interface between two stoichiometric slabs in vacuum, at 0 K, with the film strained to the substrate. Indices are on the axes of each space group's standard setting. Each crystal was relaxed beforehand in r²SCAN+rVV10 in VASP. The learned potential PET-MAD ranked its faces and endings, and with D3 chose the arrangement, and but for magnetic metals and some other magnets set the film's thinning and inner displacements and each slab's far face, which DFT holds as they are. r²SCAN+rVV10 in our DFT code (PAW, 480 eV, dipole correction) relaxed up to 6 Å on each side of the interface, and the same atoms of each slab alone, for up to three pairs of endings. The values are those of the pair with the highest work of separation less the cost of its two cuts, which is the potential's less what the bare slabs gain in DFT. Band edges are those of the unstrained bulk crystals in HSE06, plus any spin–orbit shift, lined up by the atoms' potentials in each slab's middle, and followed to the interface along any field there. The spin–orbit shifts of PbBrF are HSE06's own, on that build. They're how far the whole zone's edges move, against the mean potential, when the coupling is turned on.", "check_against_measurements": {"summary": "The barriers were compared with published measurements on 249 pairs, whatever face was measured and with a pair's two barriers related by its measured gap, and were 0.45 eV off for electrons and 0.53 for holes (root mean square), with the largest misses on wide gaps. Their differences between two substrates under one metal beat predicting none, though for electrons only narrowly without the gaps of over 5 eV, but those between two metals on one substrate didn't: they were 0.44 eV off against 0.38, though 70% of those measured at 0.2 eV or more had the right sign. The works were compared with those of 62 pairs, mostly from liquid drops on ceramics or glass and then raised by 28% (the median by which the solid metals' calculated surface energies exceed their liquids' measured surface tensions), and were 0.76 J/m² too high on average, most of all on nitrides, SiC and diamond, and their differences were worse than predicting none (1.04 against 0.54 J/m²). The dipole is unchecked. Where two metals' barriers were calculated to differ by 0.65 eV or more, the measured difference was typically a third of that, so a ranking of metals is the calculation's, and may not hold in real contacts. The 25 electron barriers that were calculated at 0.6 eV or less, with 1.5 eV or more for holes, were 0.5 eV too low on average. About a fifth of the library was added after this comparison: most of its magnets, ordered alloys and semimetals, every crystal of over 24 atoms, and those with Pr, Nd or a noble gas. Eleven electron barriers with those metals, seven of them Cr's, were then 0.77 eV off, or 0.43 without Cr on BN, which was 2.2 eV too low. Three more were stopped unfinished.", "properties": {"electron barrier": {"bar": "missed, with an error in a change of substrate of 0.63 eV, against a bar of 0.40 and 1.31 for predicting no change", "least_change_taken_as_resolved": "0.65 eV"}, "hole barrier": {"bar": "missed, with an error in a change of substrate of 0.80 eV, against a bar of 0.40 and 1.71 for predicting no change", "least_change_taken_as_resolved": "0.8 eV"}}, "failed": {"a barrier's change between two metals on one substrate": "an error of 0.44 eV, against a bar of 0.40 and 0.38 for predicting no change", "work of separation": "an error in a change of 1.04 J/m², against a bar of 0.45 and 0.54 for predicting no change"}}, "known_limit": "Against measurements of liquid metals on crystals with a gap, this method's works of separation did worse than predicting no change. They are those of ideal, clean faces, and can be many times the measured ones, above all on diamond, SiC and nitrides.", "warnings": ["Nothing tests how far the two crystals would react in time, or whether this interface could be grown. Other faces, endings or oxygen contents can give very different values."], "caution": "Some of these results are doubtful; see the notes after them.", "substrate": {"formula": "PbBrF", "space_group": "P4/nmm", "lattice_lengths_A": [4.174, 4.174, 7.55], "face": "(001)", "cells_in_the_ending": 1, "outer_planes_before_relaxing": "Br, Pb at 1.2 Å, F₂ at 2.6 Å", "on_the_relaxed_bare_face": "each element's outermost atom lies at a depth of 0.0 Å for Br, 1.3 Å for Pb and 2.7 Å for F", "hse06_gap_eV": 3.18, "r2scan_rvv10_gap_without_spin_orbit_coupling_eV": 2.93, "spin_orbit_coupling_included": true, "bare_ionisation_energy_eV": 7.6, "bare_electron_affinity_eV": 4.42}, "film": {"formula": "Ni3Ge", "space_group": "Pm-3m", "lattice_lengths_A": [3.523, 3.523, 3.523], "face": "(110)", "cells_in_the_ending": 1, "outer_planes_before_relaxing": "Ni₂, NiGe at 1.2 Å, Ni₂ at 2.5 Å", "on_the_relaxed_bare_face": "each element's outermost atom lies at a depth of 0.0 Å for Ni and 1.1 Å for Ge", "note": "The lattice lengths are the unstrained crystal's, and the bare levels the strained film's.", "bare_work_function_eV": 4.44}, "fit": "5 cells of Ni₃Ge(110) on 5 of PbBrF(001), with [1-1-1] along [110], in 87.1 Å² and 190 atoms; the film is strained by +4.2% and −4.8% in the plane and +1.0% along its normal", "values": {"electron_barrier_eV": 0.43, "hole_barrier_eV": 2.75, "work_of_separation_J_per_m2": 1.23, "shortest_distance_across_A": 2.33, "interface_dipole_eV": -0.41}, "standard_errors": {}, "definitions": {"electron_barrier_eV": "The substrate's conduction edge less the Fermi level.", "hole_barrier_eV": "The Fermi level less the substrate's valence edge.", "work_of_separation_J_per_m2": "The energy to part the interface into two relaxed slabs, with the film still strained.", "shortest_distance_across_A": "The shortest distance between an atom of the substrate and one of the film.", "interface_dipole_eV": "How far joining raises the film's levels against the substrate's, from where a common vacuum level puts them."}, "search": ["the learned potential PET-MAD, with D3's dispersion, relaxed 32 placings of 2 pairs of endings, and has a work of separation of 1.20 J/m² for this one", "PbBrF ends, before relaxing and in one cell of its face, in Br, Pb at 1.2 Å, F₂ at 2.6 Å", "Ni₃Ge ends, before relaxing and in one cell of its face, in Ni₂, NiGe at 1.2 Å, Ni₂ at 2.5 Å"], "other_endings": ["in the same DFT with Ni₃Ge ending in NiGe, Ni₂ at 1.2 Å, NiGe at 2.5 Å, which ranks 0.84 J/m² behind: electron barrier −0.07 eV, hole barrier 3.26 eV, dipole +0.26 eV and work of separation 0.39 J/m², with a bare work function of 4.61 eV for Ni₃Ge and Ni–Br nearest across (its joined cell's furthest atom, of Br, moved 0.22 Å; less sure, for charge in r²SCAN's own bands and a negative barrier)"], "bonding": "shortest distance across 2.33 Å (Ni–Br, the film's atom first); contacts within 1.17 times their covalent radii and 0.7 Å of both atoms' shortest: Ni–Br 9.2 per nm² at 2.33–2.53 Å, Ni–Pb 5.7 per nm² at 2.61–2.84 Å", "structure": {"cell_A": [[4.174, 4.174, 0.0], [-12.523, 8.348, 0.0], [0.0, 0.0, 48.0]], "symbols": "Br Pb F F Pb Br Br Pb F F Pb Br Br Pb F F Pb Br Br Pb F F Pb Br Br Pb F F Pb Br Br Pb F F Pb Br Br Pb F F Pb Br Br Pb F F Pb Br Br Pb F F Pb Br Br Pb F F Pb Br Br Pb F F Pb Br Br Pb F F Pb Br Br Pb F F Pb Br Br Pb F F Pb Br Br Pb F F Pb Br Ni Ge Ni Ni Ni Ge Ni Ni Ni Ge Ni Ni Ni Ge Ni Ni Ni Ge Ni Ni Ni Ge Ni Ni Ni Ge Ni Ni Ni Ge Ni Ni Ni Ge Ni Ni Ni Ge Ni Ni Ni Ge Ni Ni Ni Ge Ni Ni Ni Ge Ni Ni Ni Ge Ni Ni Ni Ge Ni Ni Ni Ge Ni Ni Ni Ge Ni Ni Ni Ge Ni Ni Ni Ge Ni Ni Ni Ge Ni Ni Ni Ge Ni Ni Ni Ge Ni Ni Ni Ge Ni Ni Ni Ge Ni Ni Ni Ge Ni Ni", "substrate_atoms": 90, "positions_from_the_learned_potential_A": [[-6.26, 8.35, 7.03], [-8.35, 10.43, 8.3], [-8.35, 8.35, 9.77], [-6.26, 10.44, 9.76], [-6.26, 8.35, 11.22], [-8.35, 10.44, 12.43], [-6.26, 8.35, 14.69], [-8.35, 10.44, 15.89], [-8.35, 8.35, 17.34], [-6.26, 10.44, 17.34], [-6.26, 8.35, 18.79], [-8.35, 10.44, 19.98], [-6.26, 8.35, 22.24], [-8.24, 10.36, 23.32], [-8.34, 8.33, 25.06], [-6.32, 10.48, 24.97], [-6.26, 8.08, 26.57], [-8.54, 10.74, 27.79], [-2.08, 4.18, 7.03], [-4.18, 6.26, 8.3], [-4.17, 4.18, 9.77], [-2.08, 6.26, 9.76], [-2.09, 4.18, 11.22], [-4.17, 6.26, 12.43], [-2.09, 4.17, 14.69], [-4.17, 6.26, 15.89], [-4.17, 4.17, 17.34], [-2.09, 6.26, 17.34], [-2.09, 4.17, 18.79], [-4.17, 6.26, 19.98], [-2.09, 4.17, 22.24], [-4.24, 6.24, 23.64], [-4.03, 4.16, 24.94], [-2.07, 6.15, 24.85], [-2.07, 4.26, 26.25], [-2.82, 7.31, 27.73], [-6.26, 4.18, 7.03], [-8.35, 6.26, 8.3], [-4.17, 8.35, 9.77], [-6.26, 6.26, 9.76], [-6.26, 4.18, 11.22], [-8.35, 6.26, 12.43], [-6.26, 4.17, 14.69], [-8.35, 6.26, 15.89], [-4.17, 8.35, 17.34], [-6.26, 6.26, 17.34], [-6.26, 4.17, 18.79], [-8.35, 6.26, 19.98], [-6.26, 4.17, 22.24], [-8.31, 6.09, 23.64], [-4.44, 8.31, 25.04], [-6.31, 6.27, 25.03], [-4.87, 5.19, 28.21], [-8.91, 6.3, 27.91], [-10.43, 8.35, 7.03], [-0.0, 2.08, 8.3], [0.0, 0.0, 9.77], [-10.43, 10.44, 9.76], [-10.44, 8.35, 11.22], [-0.0, 2.09, 12.43], [-10.44, 8.35, 14.69], [-0.0, 2.09, 15.89], [0.0, 0.0, 17.34], [2.09, 2.09, 17.34], [-10.44, 8.35, 18.79], [-0.0, 2.09, 19.98], [-10.44, 8.35, 22.24], [-0.03, 2.13, 23.22], [-12.47, 8.37, 24.82], [-10.4, 10.42, 24.83], [-10.46, 8.39, 26.17], [0.05, 2.14, 27.57], [2.09, 4.18, 7.03], [-0.0, 6.26, 8.3], [0.0, 4.18, 9.77], [-2.08, 2.09, 9.76], [2.09, 4.18, 11.22], [-0.0, 6.26, 12.43], [2.09, 4.17, 14.69], [-0.0, 6.26, 15.89], [-0.0, 4.17, 17.34], [-2.09, 2.09, 17.34], [2.09, 4.17, 18.79], [-0.0, 6.26, 19.98], [2.09, 4.17, 22.24], [-0.11, 6.39, 23.44], [0.0, 4.19, 24.87], [-2.03, 2.16, 24.89], [2.12, 4.19, 26.05], [0.43, 6.02, 27.77], [1.94, 3.32, 40.97], [-1.82, 1.65, 40.97], [-3.27, 3.31, 39.82], [0.48, 4.99, 39.82], [-1.82, 1.65, 38.52], [1.94, 3.31, 38.52], [0.48, 4.98, 37.28], [-3.28, 3.31, 37.28], [1.94, 3.31, 36.02], [-1.82, 1.64, 36.02], [-3.28, 3.31, 34.77], [0.48, 4.98, 34.77], [-1.82, 1.64, 33.5], [1.94, 3.31, 33.52], [0.45, 4.98, 32.27], [-3.29, 3.31, 32.25], [1.93, 3.33, 31.06], [-1.81, 1.62, 30.96], [-3.35, 3.35, 29.71], [0.49, 4.98, 29.86], [-1.4, 4.15, 40.97], [-0.98, 6.65, 40.97], [-2.44, 8.32, 39.82], [-2.86, 5.83, 39.82], [-0.98, 6.65, 38.52], [-1.4, 4.15, 38.52], [-2.86, 5.82, 37.28], [-2.44, 8.32, 37.28], [-1.4, 4.15, 36.02], [-0.98, 6.65, 36.02], [-2.44, 8.32, 34.78], [-2.86, 5.82, 34.77], [-0.98, 6.65, 33.52], [-1.41, 4.14, 33.52], [-2.86, 5.82, 32.26], [-2.42, 8.32, 32.29], [-1.43, 4.11, 31.0], [-0.97, 6.66, 31.01], [-2.52, 8.3, 29.87], [-2.74, 5.8, 29.78], [-4.74, 4.99, 40.97], [-4.32, 7.49, 40.97], [-5.78, 9.15, 39.82], [-6.2, 6.66, 39.82], [-4.32, 7.49, 38.52], [-4.74, 4.98, 38.52], [-6.2, 6.65, 37.28], [-5.78, 9.16, 37.28], [-4.74, 4.98, 36.02], [-4.32, 7.49, 36.02], [-5.78, 9.16, 34.78], [-6.19, 6.66, 34.79], [-4.31, 7.49, 33.52], [-4.73, 4.98, 33.52], [-6.2, 6.65, 32.32], [-5.78, 9.15, 32.29], [-4.73, 5.02, 31.0], [-4.37, 7.48, 31.0], [-5.73, 9.18, 29.82], [-6.26, 6.69, 29.84], [-8.08, 5.82, 40.97], [-7.66, 8.32, 40.97], [-9.12, 9.99, 39.82], [-9.54, 7.5, 39.82], [-7.66, 8.32, 38.52], [-8.08, 5.82, 38.52], [-9.54, 7.49, 37.28], [-9.12, 9.99, 37.28], [-8.08, 5.82, 36.02], [-7.66, 8.32, 36.02], [-9.13, 9.99, 34.78], [-9.54, 7.49, 34.78], [-7.66, 8.32, 33.52], [-8.08, 5.82, 33.55], [-9.52, 7.51, 32.29], [-9.13, 9.99, 32.3], [-8.06, 5.8, 31.12], [-7.63, 8.37, 30.96], [-9.13, 10.01, 29.9], [-9.46, 7.44, 29.89], [-7.24, 10.83, 40.97], [-11.0, 9.16, 40.97], [0.06, 2.47, 39.82], [3.82, 4.16, 39.82], [-11.0, 9.16, 38.52], [-7.24, 10.83, 38.52], [3.82, 4.15, 37.28], [0.06, 2.48, 37.28], [-7.24, 10.83, 36.02], [-11.0, 9.16, 36.02], [0.05, 2.48, 34.77], [3.82, 4.15, 34.77], [-11.01, 9.16, 33.51], [-7.24, 10.83, 33.53], [3.82, 4.17, 32.26], [0.06, 2.48, 32.27], [-7.22, 10.83, 31.09], [-10.99, 9.13, 30.94], [0.06, 2.46, 29.85], [3.86, 4.07, 29.81]], "relaxed_positions_A": [[-6.26, 8.35, 7.03], [-8.35, 10.43, 8.3], [-8.35, 8.35, 9.77], [-6.26, 10.44, 9.76], [-6.26, 8.35, 11.22], [-8.35, 10.44, 12.43], [-6.26, 8.35, 14.69], [-8.35, 10.44, 15.89], [-8.35, 8.35, 17.34], [-6.26, 10.44, 17.34], [-6.26, 8.35, 18.79], [-8.35, 10.44, 19.98], [-6.26, 8.35, 22.24], [-8.3, 10.35, 23.31], [-8.38, 8.27, 24.96], [-6.34, 10.36, 24.94], [-6.3, 8.18, 26.36], [-8.52, 10.41, 27.59], [-2.08, 4.18, 7.03], [-4.18, 6.26, 8.3], [-4.17, 4.18, 9.77], [-2.08, 6.26, 9.76], [-2.09, 4.18, 11.22], [-4.17, 6.26, 12.43], [-2.09, 4.17, 14.69], [-4.17, 6.26, 15.89], [-4.17, 4.17, 17.34], [-2.09, 6.26, 17.34], [-2.09, 4.17, 18.79], [-4.17, 6.26, 19.98], [-2.09, 4.17, 22.24], [-4.2, 6.22, 23.63], [-4.01, 4.15, 24.96], [-2.05, 6.12, 24.86], [-2.04, 4.23, 26.27], [-2.77, 7.31, 27.71], [-6.26, 4.18, 7.03], [-8.35, 6.26, 8.3], [-4.17, 8.35, 9.77], [-6.26, 6.26, 9.76], [-6.26, 4.18, 11.22], [-8.35, 6.26, 12.43], [-6.26, 4.17, 14.69], [-8.35, 6.26, 15.89], [-4.17, 8.35, 17.34], [-6.26, 6.26, 17.34], [-6.26, 4.17, 18.79], [-8.35, 6.26, 19.98], [-6.26, 4.17, 22.24], [-8.3, 6.09, 23.55], [-4.4, 8.31, 24.98], [-6.3, 6.28, 24.95], [-4.91, 5.27, 28.23], [-8.89, 6.25, 27.88], [-10.43, 8.35, 7.03], [-0.0, 2.08, 8.3], [0.0, 0.0, 9.77], [-10.43, 10.44, 9.76], [-10.44, 8.35, 11.22], [0.0, 2.09, 12.43], [-10.44, 8.35, 14.69], [0.0, 2.09, 15.89], [0.0, 0.0, 17.34], [2.09, 2.09, 17.34], [-10.44, 8.35, 18.79], [0.0, 2.09, 19.98], [-10.44, 8.35, 22.24], [-0.04, 2.11, 23.28], [-12.52, 8.32, 24.81], [-10.44, 10.38, 24.81], [-10.48, 8.31, 26.17], [0.02, 1.99, 27.57], [2.09, 4.18, 7.03], [-0.0, 6.26, 8.3], [0.0, 4.18, 9.77], [-2.08, 2.09, 9.76], [2.09, 4.18, 11.22], [0.0, 6.26, 12.43], [2.09, 4.17, 14.69], [0.0, 6.26, 15.89], [0.0, 4.17, 17.34], [-2.09, 2.09, 17.34], [2.09, 4.17, 18.79], [0.0, 6.26, 19.98], [2.09, 4.17, 22.24], [-0.08, 6.38, 23.48], [0.01, 4.17, 24.9], [-2.02, 2.12, 24.91], [2.13, 4.12, 26.11], [0.46, 6.05, 27.75], [1.95, 3.35, 40.99], [-1.81, 1.68, 40.99], [-3.27, 3.34, 39.83], [0.48, 5.02, 39.83], [-1.81, 1.68, 38.54], [1.95, 3.34, 38.54], [0.49, 5.01, 37.3], [-3.27, 3.34, 37.3], [1.95, 3.34, 36.04], [-1.81, 1.67, 36.04], [-3.27, 3.34, 34.78], [0.49, 5.01, 34.79], [-1.82, 1.68, 33.5], [1.95, 3.35, 33.52], [0.46, 5.01, 32.27], [-3.3, 3.34, 32.24], [1.95, 3.38, 31.04], [-1.81, 1.69, 30.97], [-3.37, 3.39, 29.7], [0.5, 5.03, 29.86], [-1.39, 4.18, 40.99], [-0.97, 6.68, 40.99], [-2.43, 8.35, 39.83], [-2.86, 5.86, 39.83], [-0.97, 6.68, 38.54], [-1.39, 4.18, 38.54], [-2.85, 5.85, 37.3], [-2.44, 8.35, 37.3], [-1.39, 4.18, 36.04], [-0.97, 6.68, 36.04], [-2.43, 8.35, 34.8], [-2.86, 5.84, 34.79], [-0.98, 6.67, 33.53], [-1.4, 4.17, 33.51], [-2.86, 5.84, 32.26], [-2.42, 8.33, 32.29], [-1.43, 4.16, 30.99], [-0.98, 6.69, 31.01], [-2.55, 8.36, 29.87], [-2.77, 5.86, 29.77], [-4.73, 5.02, 40.99], [-4.31, 7.52, 40.99], [-5.77, 9.18, 39.83], [-6.19, 6.69, 39.83], [-4.31, 7.52, 38.54], [-4.73, 5.01, 38.54], [-6.19, 6.68, 37.3], [-5.78, 9.19, 37.3], [-4.73, 5.01, 36.04], [-4.31, 7.52, 36.04], [-5.78, 9.19, 34.8], [-6.19, 6.69, 34.81], [-4.3, 7.52, 33.53], [-4.72, 5.0, 33.53], [-6.18, 6.66, 32.33], [-5.79, 9.19, 32.3], [-4.74, 5.04, 30.98], [-4.38, 7.51, 31.01], [-5.73, 9.24, 29.84], [-6.29, 6.75, 29.88], [-8.07, 5.85, 40.99], [-7.65, 8.35, 40.99], [-9.11, 10.02, 39.83], [-9.53, 7.53, 39.83], [-7.65, 8.35, 38.54], [-8.07, 5.85, 38.54], [-9.53, 7.52, 37.3], [-9.11, 10.02, 37.3], [-8.07, 5.85, 36.04], [-7.65, 8.35, 36.04], [-9.11, 10.03, 34.78], [-9.53, 7.52, 34.8], [-7.65, 8.36, 33.54], [-8.07, 5.85, 33.56], [-9.51, 7.54, 32.29], [-9.11, 10.04, 32.27], [-8.06, 5.83, 31.15], [-7.64, 8.45, 30.98], [-9.11, 10.12, 29.84], [-9.41, 7.48, 29.88], [-7.24, 10.86, 40.99], [-10.99, 9.19, 40.99], [0.07, 2.5, 39.83], [3.82, 4.19, 39.83], [-10.99, 9.19, 38.54], [-7.23, 10.86, 38.54], [3.83, 4.18, 37.3], [0.07, 2.51, 37.3], [-7.24, 10.86, 36.04], [-10.99, 9.19, 36.04], [0.06, 2.51, 34.78], [3.82, 4.19, 34.79], [-10.98, 9.2, 33.52], [-7.23, 10.88, 33.53], [3.84, 4.2, 32.28], [0.07, 2.51, 32.26], [-7.21, 10.91, 31.05], [-10.94, 9.18, 30.95], [0.07, 2.53, 29.84], [3.86, 4.22, 29.85]], "largest_force_eV_per_A": 0.047}, "notes_on_the_results": {"warnings": ["The joined cell has rearranged, moving an atom of Pb in PbBrF by 2.6 Å, and another search could end elsewhere.", "The crystals have begun to react or mix, and the values include that. These atoms have lost at least half of their shortest bonds to their own crystal, and are bonded to the other: 1 Pb of PbBrF (from F to Ni).", "The comparison with measurements had no search of the whole zone, and took every spin–orbit shift from r²SCAN, so it doesn't test how the edges of PbBrF are found here."]}, "run_times": ["structure search with the learned potential PET-MAD and D3 (190 atoms): 388 s on 16 vCPUs (Intel Xeon).", "r²SCAN+rVV10 potentials and edges of a bulk crystal in our DFT code (6 atoms): 6 s on 16 vCPUs (AMD EPYC).", "HSE06 band edges of a bulk crystal in our DFT code (6 atoms): 7 s on 16 vCPUs (AMD EPYC).", "r²SCAN+rVV10 relaxation of a slab in our DFT code, 5 runs (90 to 190 atoms): 92 to 1,315 s each on 16 vCPUs (AMD EPYC).", "r²SCAN+rVV10 single point of a slab in our DFT code, 2 runs (190 atoms): 388 to 518 s each on 60 vCPUs (Intel Xeon).", "r²SCAN+rVV10 single point of a slab in our DFT code, 3 runs (90 to 100 atoms): 61 to 145 s each on 16 vCPUs (AMD EPYC).", "HSE06 band edges of PbBrF, at listed points and over the zone, in our DFT code (6 atoms): 11 s on 16 vCPUs (AMD EPYC).", "HSE06 band edges of PbBrF over the zone, without and with spin–orbit coupling, each started from r²SCAN, in our DFT code (6 atoms): 114 s on 16 vCPUs (Intel Xeon)."]}